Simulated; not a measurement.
{"reaction": "Rh(Me-amd)(CO)2 + N2O → RhO(Me-amd)(CO)2 + N2", "what": "Oxidation in the gas: N2O gives its O to the metal.", "abbreviations": {"Me-amd": "N,N'-dimethylacetamidinate, C4H9N2"}, "about": "One reaction of two uncharged molecules in the gas. The first is a precursor for atomic layer or chemical vapour deposition, a fragment of one or the product of its earlier exchanges, and the other a co-reactant, etchant, by-product or radical that it may meet. Such reactions run where doses overlap, and are only analogues of those on a surface. The reaction was listed by rule, so the same pair may react faster in another way, and its molecules may never have been made. Each is taken as a monomer, though some, such as BH3 and many of Al's, dimerise. Formulas show which atoms are joined, and no multiple bonds.", "method": {"program": "PySCF 2.15.1, in Gaussian basis sets with density fitting. Elements beyond Kr have scalar-relativistic core potentials, and lighter ones no relativity.", "search": "The learned potential OrbMol-v2 searched each molecule's shapes, conformers and spins. It sought the path from random guesses with the bonds half made, and by drawing the free molecules together, and followed each saddle down on both sides. Isomers of one complex are taken to interconvert freely.", "structures": "The lowest few forms of each molecule and the lowest path's saddles were relaxed in ωB97X-D3(BJ), in def2-TZVP with def2-SVP on C and H. So were that path's intermediates, and the reactants' complex and the deepest one where the potential binds them by over 34 kJ/mol, in one whole spin. That functional also gave the harmonic vibrations (by finite differences), the dipoles, the Mayer bond orders and the Hirshfeld charges, whose free atoms are spherical, spin-restricted Hartree–Fock ones.", "energies": "Single points on those structures in def2-TZVPD, with no counterpoise correction. ωB97M-V is the main method, and each molecule has the spin that is lowest in it. Open shells are unrestricted, and so is a singlet saddle, pair's complex or molecule with a partly filled d shell, where ωB97X-D3(BJ) finds that lower. Those states were tested for stability only in that functional, from which the others start. The d⁰ molecules of Cr, Ru and Os were tested too, unless a doubt says otherwise, but are taken as open shells only where all four functionals prefer that by 8 kJ/mol or more, since exact exchange favours it. Other singlet molecules are restricted and untested. r²SCAN has no exact exchange, and usually puts barriers too low. Spin–orbit coupling is left out, but for the levels of free O, OH and halogen atoms, which are from separate first-order PBE0 runs in our DFT code.", "thermal_terms": "Ideal gases at 1 bar, of rigid rotors with unscaled harmonic vibrations, each in one conformer. The entropy of modes under about 100 cm⁻¹ is damped by Grimme's formula. All the methods share these terms.", "rates": "Transition-state theory from the free reactants over each saddle, with Eckart's tunnelling. That is in series with their meeting, as hard spheres 5 Å across, and with the products' parting, by detailed balance with such a meeting (or for a single product, with its falling apart at kT/h). They're forward rates, in the limit of high pressure, with any complex in a steady state. An error of 10 kJ/mol changes one eightfold at 300 °C. The shared entropies' error can be tenfold too, and isn't in the spread."}, "known_errors": ["Against measurements on small molecules, ωB97M-V missed three of our five marks. Its reaction enthalpies are off by 7 kJ/mol on average (8%) in 27 cases with no transition metal, which passed, and by 20 (24%) in 14 with one, which missed. Its 16 rates of abstraction are off threefold on average, which passed. Its 12 other rates are off twentyfold, and their changes between like cases by 106%, which missed. The worst are its only two of transition metals: Ti(NMe2)4 with NH3 is ten million times too slow, for no known reason, and Fe(CO)4 with H2, which changes spin, 20,000 times too fast. Its 20 activation energies are off by 7 kJ/mol (42%), which missed. In that order CCSD(T), which lacks that Ti case, is off by 6%, 16%, elevenfold, eightfold and 21%. Four more cases have no calculated rate. Nearly all the rates are of silanes and germanes, and none is of Mo, W, Ru, Rh or Ir, nor of an exchange between centres, a silylation, an addition to an oxo or a transfer of O.", "In 47 random cases with a rate, most of them small, a separate search from other random starts gave one over ten times higher in 1 (2%), by 300,000 times, and over ten times lower in 2.", "DFT refines only the potential's lowest saddle for a stage, unless that fails. "], "molecules": {"Rh(Me-amd)(CO)2": {"spin": "singlet", "charges_e": ["Rh +0.22"], "dipole_D": 3.68, "symmetry_number": 1}, "N2O": {"spin": "singlet", "reacting_bonds": ["N–O 1.18 Å, order 1.74"], "charges_e": ["N +0.22"], "dipole_D": 0.16, "symmetry_number": 1}, "RhO(Me-amd)(CO)2": {"spin": "singlet", "other_spins_over_it_kJ_mol": {"triplet": {"ωB97M-V": 4.7, "PW6B95-D3(BJ)": 8.4, "PBE0-D3(BJ)": 3.7, "r²SCAN-D4": 13.9}}, "reacting_bonds": ["Rh–O 1.78 Å, order 1.49"], "charges_e": ["Rh +0.43"], "dipole_D": 5.01, "symmetry_number": 1}, "N2": {"spin": "singlet", "dipole_D": 0.0, "symmetry_number": 2}}, "reaction_enthalpy_at_298_K_kJ_mol": {"ωB97M-V": 47.4, "PW6B95-D3(BJ)": 66.1, "PBE0-D3(BJ)": 85.7, "r²SCAN-D4": 56.3, "range": "38.3 kJ/mol, 60% of their mean size", "signs": "agree"}, "of_which_zero_point_kJ_mol": -9.5, "reaction_entropy_at_298_K_J_mol_K": 8.6, "ωB97M-V_reaction_free_energy_at_1_bar_kJ_mol": {"100 °C": 44.4, "200 °C": 43.5, "300 °C": 42.6, "400 °C": 41.6}, "paths": [{"whole_spin": "singlet", "tries": 624, "path": "The lowest found. A lower one may exist.", "stages": [{"saddle_between": "the reactants' complex and the products' complex, by descents on the potential, whose saddle is like this one", "imaginary_mode_cm-1": "720i", "enthalpy_over_the_free_reactants_at_298_K_kJ_mol": {"ωB97M-V": 175.0, "PW6B95-D3(BJ)": 180.4, "PBE0-D3(BJ)": 191.6, "r²SCAN-D4": 155.5, "range": "36.1 kJ/mol, 21% of their mean size", "signs": "agree"}, "of_which_zero_point_kJ_mol": -7.7, "entropy_at_298_K_J_mol_K": -131.4, "parting": ["N–O 1.63 Å, order 0.56"], "forming": ["Rh–O 2.21 Å, order 0.51"], "other_bonds_between_the_two": ["Rh–N 3.83 Å, order 0.12"], "charge_on_the_first_reactants_atoms_e": 0.23, "structure_Å": "Rh 0.00 0.00 0.00; C 1.51 -2.36 1.51; H 1.89 -1.69 2.30; H 1.33 -3.35 1.95; H 2.29 -2.47 0.75; N 0.31 -1.83 0.88; C -0.80 -1.63 1.58; C -1.02 -2.11 2.98; H -0.51 -3.07 3.16; H -2.09 -2.22 3.21; H -0.59 -1.36 3.67; N -1.64 -0.84 0.91; C -2.76 -0.20 1.58; H -2.43 0.49 2.38; H -3.45 -0.94 2.01; H -3.33 0.38 0.84; C -0.71 1.66 -0.58; O -1.16 2.66 -0.87; C 1.74 0.40 -0.62; O 2.81 0.64 -0.94; N 1.01 2.82 3.77; N 0.86 1.87 3.24; O 0.54 0.97 1.91"}]}], "rates": {"°C": [100, 200, 300, 400], "log10_rate_constant_cm3_per_molecule_and_s": {"ωB97M-V": [-37.7, -32.5, -29.0, -26.6], "PW6B95-D3(BJ)": [-38.5, -33.1, -29.5, -27.0], "PBE0-D3(BJ)": [-40.0, -34.3, -30.5, -27.8], "r²SCAN-D4": [-35.0, -30.3, -27.2, -25.0], "range": [5.0, 4.0, 3.3, 2.8]}, "ωB97M-V_log10_chance_per_collision": [-28.3, -23.1, -19.7, -17.2], "ωB97M-V_limited_at_300_°C_by": "a saddle", "ωB97M-V_tunnelling_factor_at_the_highest_saddle": [1.4, 1.2, 1.2, 1.1]}, "doubts": ["N2O's saddles are easily missed. In 49 such reactions of carbonyls, half as many tries again raised three rates (6%) by two to six powers of ten, so a far faster path may exist.", "Some of these results are doubtful; see the notes after them."], "notes_on_the_results": {"doubts": ["In ωB97X-D3(BJ) RhO(Me-amd)(CO)2 has a singlet form at least 284 kJ/mol lower, in which a new C–O bond has formed, so it may not last.", "On the potential the singlet saddle's descent towards the products stops in a strained form, about 123 kJ/mol over them. The way between the two wasn't sought, so the barrier may be higher."]}, "run_times": ["search over shapes, conformers and spins, with the learned potential OrbMol-v2, 4 runs (2 to 21 atoms): 12 to 170 s each on 4 vCPUs (AMD EPYC, Intel Xeon).", "ωB97X-D3(BJ) relaxations and vibrations, and single points in four functionals, in PySCF, 2 runs (20 to 21 atoms): 1,319 to 9,483 s each on 16 vCPUs (AMD EPYC).", "ωB97X-D3(BJ) relaxations and vibrations, and single points in four functionals, in PySCF, 2 runs (2 to 3 atoms): 9 to 39 s each on 4 vCPUs (AMD EPYC).", "search for a reaction's path, with the learned potential OrbMol-v2, 3 runs (23 atoms): 1,936 to 4,125 s each on 16 vCPUs (AMD EPYC).", "ωB97X-D3(BJ) saddle search and vibrations, and single points in four functionals, in PySCF (23 atoms): 3,110 s on 16 vCPUs (AMD EPYC)."]}